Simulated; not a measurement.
{"formula": "V6PtIn", "space_group": "Pm-3", "property": "Bader charges", "method": {"name": "r²SCAN, with Bader's analysis of the density", "program": "our DFT code", "known_error": "In our tests on over 100 crystals, our DFT code's and VASP's mean charges of an element differed by 0.01 e in the median, and by about 0.3 e at most, in perchlorates, where our DFT code's match a calculation with all the electrons."}, "notes": ["A Bader charge is not an oxidation state: in a salt it's usually smaller, and in an alloy it also counts how the atoms share the space.", "Our own script averages the atoms' charges, and gives any maximum of the density on a bond between two like atoms of a non-metal or metalloid to those atoms.", "Electrons between the atoms, as in an electride, count as an atom's unless the density has a maximum there.", "The values leave out spin–orbit coupling.", "The remaining notes are on the crystal's structure and ground state.", "r²SCAN can give a metal moments that are too large, or that the real one lacks, and can choose the wrong order."], "caution": "The crystal's structure or ground state is in some doubt; see the notes after the results.", "values": {"mean_charges_e": {"V": 0.57, "Pt": -2.27, "In": -1.14}, "mean_basin_volumes_Å3": {"V": 12.1, "Pt": 23.3, "In": 20.7}}, "structure": {"cell": {"a": 4.887}, "sites": [["V", "6f", 0.2407, 0, 0.5], ["Pt", "1a", 0, 0, 0], ["In", "1b", 0.5, 0.5, 0.5]], "relaxed_in": "r²SCAN", "starting_structure": "a guess, made by putting other elements into a known structure and scaling its cell"}, "ground_state": {"method": "r²SCAN", "program": "our DFT code", "energy_above_hull_meV_per_atom": 100, "magnetic_order": "antiferromagnetic"}, "notes_on_the_results": {"notes": ["The remaining notes are on the crystal's structure and ground state.", "In its magnetic order, a distortion strains the crystal by up to 0.6% and shifts atoms by up to 0.01 Å, which is averaged out in the structure that is given."]}, "run_times": {"this_property": ["Our DFT code, r²SCAN single point with Bader charges (8 atoms, 686 k-points, spin-polarised): 54 s on 16 vCPUs (AMD EPYC)."]}}